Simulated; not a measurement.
{"material": "amorphous Si₉₅Al₅ oxynitride with 37% N", "family": "silicate, aluminate and oxynitride glasses", "design": {"Al": 5, "Mg": 0, "Sr": 0, "La": 0, "Y": 0, "Sc": 0, "Ta": 0, "Ti": 0, "nitrogen": 37}, "nominal_atomic_percent": {"Si": 35.62, "Al": 1.88, "O": 39.38, "N": 23.12}, "method": "One small cell of this glass, which a learned potential quenched from the melt. r²SCAN in the DFT code relaxed the atoms without spin, in a cell whose volume the potential had set, and HSE06 was run on the result. A gap lies between a cell's highest filled and lowest empty levels at Γ, so tail and defect states count. The formation energy is from the elements' crystals and O₂ and N₂ molecules, with no correction. The quench is many orders of magnitude faster than any real melt's, and the glass has no hydrogen or pores, so a deposited film may be denser or lighter. This composition may crystallise, unmix or lose nitrogen when it is really melted.", "check_against_measurements": "None of these values has been checked against measurements.", "atoms_in_the_cell": {"Al": 2, "N": 18, "O": 32, "Si": 28}, "shows_crystalline_order": false, "formation_energy_ev_per_atom": -2.162, "r2scan_gap_ev": 4.242, "hse06_gap_ev": 5.212, "relaxation": {"converged": true, "steps": 5, "energy_change_ev": -0.092, "largest_force_left_ev_per_angstrom": 0.038}, "structure_from_the_learned_potential": {"cubic_cell_side_angstrom": 10.018, "positions_angstrom": {"Al": [[9.379, 3.02, 4.514], [4.329, 0.804, 2.296]], "N": [[2.076, 6.657, 9.354], [0.114, 7.697, 0.5], [1.754, 5.972, 2.316], [2.391, 3.311, 2.126], [6.937, 6.359, 9.651], [7.795, 7.303, 2.248], [4.977, 6.117, 8.145], [4.784, 9.214, 3.007], [5.652, 8.917, 8.469], [7.248, 4.157, 7.769], [9.976, 4.252, 6.148], [0.279, 7.936, 7.383], [0.026, 4.421, 3.59], [2.662, 4.342, 4.628], [6.618, 1.53, 8.959], [1.373, 6.551, 5.131], [3.107, 7.939, 7.067], [5.204, 3.412, 3.896]], "O": [[7.596, 3.264, 4.114], [5.152, 6.852, 1.582], [3.511, 0.579, 7.841], [0.144, 4.279, 0.866], [8.843, 9.215, 5.488], [8.08, 2.64, 0.839], [9.813, 1.378, 4.384], [8.27, 9.741, 7.946], [5.758, 3.819, 9.908], [4.736, 2.945, 7.592], [2.258, 2.661, 6.779], [2.86, 8.139, 1.567], [6.653, 2.053, 6.173], [3.56, 1.558, 3.742], [6.821, 4.848, 1.937], [1.291, 9.22, 5.077], [8.805, 6.635, 4.811], [7.512, 7.414, 7.223], [9.53, 9.211, 2.836], [2.758, 2.682, 9.37], [9.538, 3.07, 8.614], [3.057, 0.795, 1.135], [3.791, 6.872, 3.809], [4.898, 9.603, 5.85], [6.536, 5.785, 4.248], [7.805, 9.326, 0.435], [0.633, 1.792, 0.635], [9.531, 5.691, 8.473], [6.445, 0.795, 4.055], [6.703, 8.245, 4.629], [5.653, 1.715, 1.55], [2.527, 5.202, 7.27]], "Si": [[1.738, 7.119, 0.994], [4.276, 9.253, 7.314], [3.427, 3.151, 3.598], [6.272, 7.326, 8.333], [6.296, 2.265, 4.622], [6.685, 6.388, 1.304], [3.248, 6.458, 8.044], [6.353, 2.633, 7.647], [9.552, 2.908, 0.219], [6.484, 4.421, 3.436], [6.501, 2.426, 0.416], [7.504, 7.062, 3.939], [7.071, 9.896, 9.037], [2.465, 5.979, 3.938], [5.649, 9.424, 4.425], [1.034, 4.429, 2.218], [1.935, 4.141, 6.212], [2.248, 2.123, 0.821], [1.557, 7.983, 6.155], [8.714, 8.533, 6.96], [9.994, 5.564, 4.87], [8.858, 8.464, 1.471], [4.162, 7.782, 2.479], [6.157, 5.007, 8.868], [9.021, 4.345, 7.732], [0.407, 7.004, 8.878], [3.328, 2.19, 7.932], [9.897, 9.78, 4.377]]}}, "structure_relaxed_by_dft": {"cubic_cell_side_angstrom": 10.018, "positions_angstrom": {"Al": [[9.385, 3.027, 4.533], [4.313, 0.784, 2.301]], "N": [[2.078, 6.651, 9.345], [0.123, 7.709, 0.501], [1.749, 5.973, 2.31], [2.362, 3.287, 2.125], [6.951, 6.347, 9.65], [7.807, 7.301, 2.258], [4.974, 6.11, 8.163], [4.79, 9.199, 3.004], [5.656, 8.908, 8.481], [7.247, 4.144, 7.799], [9.96, 4.254, 6.149], [0.283, 7.947, 7.383], [0.003, 4.439, 3.587], [2.669, 4.332, 4.612], [6.596, 1.519, 8.957], [1.383, 6.545, 5.136], [3.116, 7.948, 7.065], [5.193, 3.421, 3.867]], "O": [[7.592, 3.253, 4.113], [5.173, 6.849, 1.582], [3.537, 0.596, 7.844], [0.118, 4.27, 0.872], [8.837, 9.256, 5.505], [8.068, 2.63, 0.82], [9.84, 1.388, 4.373], [8.284, 9.754, 7.965], [5.725, 3.81, 9.92], [4.734, 2.962, 7.589], [2.266, 2.669, 6.77], [2.883, 8.123, 1.53], [6.645, 2.058, 6.169], [3.568, 1.546, 3.754], [6.824, 4.837, 1.927], [1.296, 9.21, 5.066], [8.811, 6.662, 4.83], [7.526, 7.43, 7.25], [9.536, 9.215, 2.844], [2.756, 2.678, 9.371], [9.545, 3.076, 8.617], [3.052, 0.795, 1.129], [3.791, 6.86, 3.784], [4.906, 9.613, 5.856], [6.547, 5.786, 4.246], [7.802, 9.328, 0.445], [0.622, 1.774, 0.623], [9.527, 5.701, 8.489], [6.435, 0.797, 4.055], [6.706, 8.249, 4.637], [5.637, 1.711, 1.545], [2.526, 5.208, 7.255]], "Si": [[1.748, 7.113, 0.988], [4.289, 9.271, 7.323], [3.414, 3.125, 3.569], [6.27, 7.319, 8.339], [6.278, 2.273, 4.609], [6.704, 6.377, 1.308], [3.254, 6.455, 8.032], [6.34, 2.62, 7.644], [9.551, 2.899, 0.218], [6.482, 4.422, 3.435], [6.484, 2.419, 0.418], [7.508, 7.066, 3.95], [7.075, 9.895, 9.037], [2.464, 5.973, 3.925], [5.643, 9.426, 4.42], [1.023, 4.435, 2.209], [1.948, 4.147, 6.195], [2.234, 2.105, 0.814], [1.559, 7.991, 6.16], [8.721, 8.556, 6.966], [9.992, 5.576, 4.872], [8.863, 8.464, 1.481], [4.166, 7.775, 2.461], [6.153, 4.99, 8.892], [9.025, 4.352, 7.752], [0.42, 7.019, 8.88], [3.323, 2.202, 7.938], [9.903, 9.788, 4.384]]}}, "run_times": ["a learned potential's quench at 7 K/ps in LAMMPS, 4 melts to a run, 4 runs (400 atoms): 4,828 to 4,885 s each on 4 vCPUs (AMD EPYC).", "a learned potential's quench of 6 small cells in LAMMPS (80 atoms): 255 s on 4 vCPUs (AMD EPYC).", "r²SCAN relaxation, 6 runs (80 atoms): 14 to 22 s each on 16 vCPUs (AMD EPYC, Intel Xeon).", "r²SCAN single point, 6 runs (80 atoms): 5 to 14 s each on 16 vCPUs (AMD EPYC, Intel Xeon).", "HSE06 single point, 6 runs (80 atoms): 10 to 15 s each on 16 vCPUs (AMD EPYC)."]}